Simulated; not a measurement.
{"film": "amorphous In–Ga–Zn oxide (In:Ga:Zn = 10:1:1)", "defect": "an added N₂ molecule", "series": "N₂ molecules in amorphous In–Ga–Zn oxide (In:Ga:Zn = 10:1:1), from site to site", "method": "Plane-wave PAW DFT in our DFT code, at the one k-point (¼, ¼, ¼) and at the film's own fixed lattice. r²SCAN found the structures, with the middle of a smooth cutoff at 330 eV in the searches and then at 540 eV. HSE06, DD-PBE0 and HISS are single points at those structures, at 510 eV. DD-PBE0 has 1/ε∞ = 0.25 of exact exchange, by the film's calculated ε∞, and HISS is a double range-separated hybrid. An even number of electrons was relaxed without spin, and then tested for a lower magnetic state in r²SCAN, but not in the hybrids. \"HSE06, relaxed\" is no single point, but has each structure converged again in HSE06. At each charge DFT relaxed starting structures about the site. Where a first round of those gave a form of the wanted sort, with an even number of electrons, a learned potential proposed more. The lowest form of that sort was taken, which needn't be the lowest in the cell. Where hops were searched, it then settled, step by step, into any lower minimum that it reaches with its charge kept, either over less than 0.2 eV or, if that minimum is no hop away, by a way no higher than its lowest hop. The film wasn't annealed about it. Only whole, neutral N₂ was searched. The first starts lay within about 3.5 Å of the chosen O, and were followed wherever they relaxed to. No dispersion correction was added, which would lower a molecule's energy in the film. Its turning and rattling are treated as harmonic vibrations, which is crude in a wide void. A hop moves the defect by over 1.5 Å, or changes which anions are bonded to each other. It keeps its charge all the way, and in r²SCAN has a barrier back of at least 0.15 eV. Ways on which the charge leaves for a band weren't aimed at, and don't count. A hop may only cross the void that it's in, and leaving that can take several times as much, so the lowest doesn't show how mobile it is. It starts beside its cell's widest void, so the barriers to leaving that are probably higher than those between narrower places. A hop's barrier is r²SCAN's highest saddle over the start, with no zero-point energy or correction for images. Where it has several, those within 0.1 eV of that one were tested too, and some lower ones, as where its prefactor is large. Its rate adds the waiting time over any of them that lengthens the wait by a quarter or more in some method. An untested one may still be the slowest. A rate is along that one way, and counts no time in any minimum but the start. A hop's end may fall further. A single hop may be undone, so these aren't the activation energies of diffusion. Climbing-image nudged elastic bands (NEBs) ran towards the likeliest neighbouring minima. A saddle was sought at each hump, and any that converged was relaxed down both sides, until saddles, or NEBs with no hump, joined the two ends, or a few rounds had run. The lowest hops found are given, with each sort of end in turn. Rates are from harmonic transition-state theory with quantum modes and no thermal expansion, times Skodje and Truhlar's tunnelling factor for a parabolic barrier. A prefactor is one saddle's rate divided by exp(−barrier/kT), so it includes the zero-point energy, which the barrier leaves out. Every method's rate has r²SCAN's prefactor, in which any other mode within 15 cm⁻¹ of zero counts as 15. The modes are the whole cell's, at the lower cutoff. Structures and charges are r²SCAN's. A way that was still unjoined after a few rounds of NEBs was dropped, unless those put it under every joined hop, in which case more were run. In, Ga and Zn count as bonded to O, F or N within 2.65, 2.35 and 2.5 Å, and to Cl within 0.35 more. Two anions are bonded within 2.1 Å, or 2.3 with Cl. A metal's count of O leaves out an added O₂. Its bond to O is broken or made if it passes that length by 0.15 Å on both sides.", "film's_making": "The film is modelled by 7 cubic, periodic and stoichiometric cells of 177 atoms, with no surface and no hydrogen of their own. A learned potential cooled each from a melt, at 30 K/ps from 1,900 to 700 K, at no pressure. Most compositions were cooled more slowly, but those like this one then tend to crystallise. 1 more of this film's cells was dropped for beginning to crystallise. r²SCAN relaxed the cells to zero pressure, though a cube keeps a shear stress of about 1 GPa, and aged them: it put a vacancy (neutral, and +2) or a proton at each O, or a hydride beside each metal atom, relaxed, undid that and relaxed again, and kept any form that was over 0.04 eV lower with no O–O or metal–metal bond. A wider search can still find lower ones. A sputtered or ALD film isn't made so, and its structure may differ.", "known_errors": "At 14 sites of seven such defects in two compositions, r²SCAN's search was repeated with about twice the starts and paths. Two, of F and Cl in an O's place, found lower starts and hadn't ended. Of the others' 14 lowest barriers, eight stayed within 0.05 eV, and six fell, by 3 to 23%, so a lower hop is often missed. Converged again in cells four times as large, in r²SCAN at the lower cutoff, 13 barriers moved by 0.06 eV (root mean square; 4% of their mean), and one of them by about 20%. Another, which moves 26 atoms, didn't converge there. At the same structures, 94 r²SCAN barriers, none of them O₂'s, differed in VASP by 0.05 eV (root mean square; 4% of their mean), and the oxide ion's by 9%. Against the RPA at the same structures, 131 barriers of F, Cl, N₂ and the oxide ion differed by 8% in r²SCAN, 4% in HSE06, 5% in DD-PBE0 and 14% in HISS (root mean squares, over their mean of 1.3 eV). These defects' prefactors weren't tested, and nor was the harmonic approximation.", "lab_check": "We know of no measured barrier or rate that is surely this defect's, so these values are unchecked.", "cell": {"atoms": "In60 Ga6 Zn6 O105", "side_Å": 13.36, "film's_density_g/cm³": 6.57}, "site": "cell 4, site 165, an O that was chosen beside its cell's widest void", "charges": [{"charge": "0", "start": {"it_is": "an N₂ molecule", "bonds": ["N–N at 1.098 Å"], "its_anions": [{"atom": "N", "its_metals_(and_how_many_O_each_has)": "none", "Bader_charge_e": -0.11}, {"atom": "N", "its_metals_(and_how_many_O_each_has)": "none", "Bader_charge_e": -0.01}]}, "search": "12 relaxations at neighbouring places, 12 NEBs and 4 saddles, some of which may be the same", "hops": [{"hop": "N₂ moves to another place", "its_move_Å": 2.47, "saddles_on_the_way": 1, "film's_change": {"furthest_move": "N by 3.01 Å", "move_over_0.5_Å": "2 N"}, "saddle": {"its_unstable_mode_moves_most": "N", "bonds": ["N–N at 1.093 Å"], "its_anions": [{"atom": "N", "its_metals_(and_how_many_O_each_has)": "In at 2.63 Å (4 O)", "Bader_charge_e": -0.02}, {"atom": "N", "its_metals_(and_how_many_O_each_has)": "In at 2.62 Å (6 O)", "Bader_charge_e": -0.07}], "atoms_within_3.5_Å_of_the_moving_N_xyz": "N 0.00 0.00 0.00; N -0.37 0.37 -0.96; O -0.78 -2.27 -0.07; O 1.19 2.15 0.25; In 0.44 -2.06 1.56; O 1.50 -0.46 2.33; In -0.18 2.98 -1.11; In -2.73 -1.74 -0.03; O -3.07 0.00 -1.08; O -1.54 2.83 0.60; O 2.44 0.43 -2.24", "imaginary_wavenumber_cm⁻¹": 118}, "end": {"it_is": "an N₂ molecule", "bonds": ["N–N at 1.093 Å"], "its_anions": [{"atom": "N", "its_metals_(and_how_many_O_each_has)": "none", "Bader_charge_e": -0.04}, {"atom": "N", "its_metals_(and_how_many_O_each_has)": "none", "Bader_charge_e": -0.05}]}, "end_over_the_start_eV": {"r²SCAN": 0.24, "HSE06": 0.2, "DD-PBE0": 0.2, "HISS": 0.17, "HSE06, relaxed": 0.2}, "barrier_eV": {"r²SCAN": 0.41, "HSE06": 0.38, "DD-PBE0": 0.38, "HISS": 0.36}, "barrier's_range_across_methods": {"eV": 0.05, "percent_of_their_mean": 13}, "zero-point_change_eV": -0.01, "rates": {"100 °C": {"prefactor_THz": 4.7, "log10_of_the_rate_per_second": {"r²SCAN": 7.1, "HSE06": 7.5, "DD-PBE0": 7.5, "HISS": 7.8}, "range_in_decades": 0.7}, "250 °C": {"prefactor_THz": 4.9, "log10_of_the_rate_per_second": {"r²SCAN": 8.7, "HSE06": 9.0, "DD-PBE0": 9.0, "HISS": 9.2}, "range_in_decades": 0.5}, "400 °C": {"prefactor_THz": 5.0, "log10_of_the_rate_per_second": {"r²SCAN": 9.6, "HSE06": 9.9, "DD-PBE0": 9.9, "HISS": 10.0}, "range_in_decades": 0.4}}, "notes": ["At the saddle, a run in relaxed HSE06 failed."]}], "barriers_of_the_other_hops_that_were_found,_in_r²SCAN_at_the_lower_cutoff_eV": [1.65]}], "note_on_the_runs": "A run of rough relaxations has up to four, with the time of all and the steps of the longest.", "run_times": ["rough r²SCAN relaxations of a search, in our DFT code, 3 runs (179 atoms): 1,035 to 1,247 s each on 4 vCPUs (AMD EPYC, Intel Xeon).", "rough r²SCAN bands, with their saddles and descents, in our DFT code, 12 runs (179 atoms): 469 to 3,129 s each on 4 vCPUs (AMD EPYC, Intel Xeon).", "r²SCAN saddle search and single point, in our DFT code (179 atoms): 603 s on 8 vCPUs (Intel Xeon).", "single points in HSE06, DD-PBE0, HISS, with the search for lower states, in our DFT code, 2 runs (179 atoms): 823 to 1,473 s each on 16 vCPUs (AMD EPYC, Intel Xeon).", "r²SCAN relaxation and single point, in our DFT code (179 atoms): 424 s on 8 vCPUs (Intel Xeon).", "HSE06 relaxation and single point, in our DFT code (179 atoms): 432 s on 16 vCPUs (AMD EPYC).", "the whole cell's rough r²SCAN force constants, by finite differences, in our DFT code, 2 runs (179 atoms): 266 to 288 s each on one H100."]}